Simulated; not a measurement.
{"formula": "La2YB10O19", "space_group": "C2", "property": "plasma frequency and Fermi velocity", "method": {"name": "r²SCAN", "program": "The DFT code and BoltzTraP2 26.3.1", "known_error": "In our tests on 28 metals, its plasma frequencies missed the measured ones by 13% in the median and were mostly too high, most of all in the magnets Fe and FeSn, at 1.7 and 2.6 times the measured."}, "notes": ["BoltzTraP2 interpolated the bands from 447 irreducible k-points. The sums over the Fermi surface are at 300 K, without spin–orbit coupling. The plasma frequency is Drude's, unscreened. All electrons are taken to have one mean free path λ, which isn't calculated. Correlations that make electrons heavier are left out.", "These are the figures of the magnetic order that is given, and can change much with that order.", "The remaining notes are on the crystal's structure and ground state.", "Without a U, r²SCAN can turn an insulating oxide or halide with moments into a metal.", "r²SCAN can give a metal moments that are too large, or that the real one lacks, and can choose the wrong order."], "caution": "Some of these results are doubtful; see the notes after them.", "values": {"plasma_frequency_eV": 0.26, "rms_fermi_velocity_1e5_m_per_s": 0.43, "resistivity_times_mean_free_path_1e-16_ohm_m2": 341, "lowest_plasma_frequency_eV": 0.08, "highest_plasma_frequency_eV": 0.39, "resistivity_times_mean_free_path_along_best_axis_1e-16_ohm_m2": 151, "resistivity_times_mean_free_path_along_worst_axis_1e-16_ohm_m2": null, "spin_polarisation_of_current_percent": 100}, "structure": {"cell": {"a": 11.077, "b": 6.58, "c": 9.152, "beta": 91.1}, "sites": [["La", "4c", 0.1613, 0, 0.6399], ["Y", "2a", 0, 0.178, 0], ["B", "4c", 0.0407, 0.679, 0.3337], ["B", "4c", 0.068, 0.3107, 0.3753], ["B", "4c", 0.1121, 0.4412, 0.7715], ["B", "4c", 0.1768, 0.9937, 0.2934], ["B", "4c", 0.2376, 0.9883, 0.0284], ["O", "2b", 0, 0.2393, 0.5], ["O", "4c", 0.013, 0.2916, 0.7556], ["O", "4c", 0.0737, 0.8781, 0.3601], ["O", "4c", 0.0698, 0.6467, 0.7281], ["O", "4c", 0.1104, 0.5244, 0.3865], ["O", "4c", 0.1537, 0.0229, 0.1377], ["O", "4c", 0.1453, 0.4393, 0.9295], ["O", "4c", 0.1787, 0.1905, 0.3683], ["O", "4c", 0.1955, 0.014, 0.8921], ["O", "4c", 0.2133, 0.3803, 0.6823]], "relaxed_in": "r²SCAN", "starting_structure": "a guess, made by putting other elements into another crystal's structure, and relaxing or resizing it with learned potentials"}, "ground_state": {"method": "r²SCAN", "program": "dft", "energy_above_hull_meV_per_atom": 66, "magnetic_order": "ferromagnetic", "kind_of_order_is_decided_in_this_method": false}, "notes_on_the_results": {"notes": ["The plasma frequency is 0.39 eV along c, 0.21 along b and 0.08 normal to the bc plane, with a root mean square of 0.26.", "The resistivity times λ is 151 × 10⁻¹⁶ Ω m² along c, 564 along b and 2400 normal to the bc plane, with a harmonic mean of 341. A product of over 999 isn't given as a value, since it is only rough, and the k-mesh's noise can make it far too low.", "The mean plasma frequency is 0.26 eV for the majority spin and 0.00 eV for the minority spin, which add in squares. In these sums the two spins have 0.14 and 0.00 states per eV and atom. With one relaxation time, the current's spin polarisation is 100%, in favour of the majority spin.", "A plasma frequency under 0.2 eV may be mostly the k-mesh's noise.", "The remaining notes are on the crystal's structure and ground state.", "The magnetic order is undecided, since the lowest states are too close to rank with confidence.", "The ground state's Fermi level lies about 0.3 eV above a gap of about 5.8 eV, with 1 electron between them for every 32 atoms. A functional without exact exchange, or a high symmetry, can spread out a carrier that the real crystal traps."]}, "run_times": {"this_property": ["r²SCAN single point with band energies, 5 runs (32 atoms, 288 k-points, spin-polarised): from 97 s (bands at 72 k-points) to 4.0 min (bands at 447 k-points) on 16 vCPUs (AMD EPYC), summing to 15 min.", "BoltzTraP2, band interpolation and Boltzmann transport, 3 runs (32 atoms, 17 bands): from 6 s (72 irreducible k-points) to 6 s (447 irreducible k-points) on 4 vCPUs (AMD EPYC), summing to 18 s.", "Together these used 4.0 vCPU-hours."]}}